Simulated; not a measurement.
{"formula": "KRaBiTeO6", "space_group": "P4/nmm", "property": "orbital make-up of the electronic states", "method": {"name": "r²SCAN, with Löwdin's projections of the states", "program": "our DFT code", "known_error": "In our tests on 61 crystals, our DFT code and VASP agreed within 0.05 eV on a centre and 1 point on a share nine times in ten, but another choice of orbitals often changes a share by 10 to 60% of itself, and typically moves a centre by 0.1 eV, or by 0.3 for an early metal's d and 0.7 for a metal's p."}, "notes": ["Our DFT code projects the states on free atoms' orbitals, made orthogonal by Löwdin's method, and our own script averages over energy, so counts and shares are approximate.", "A shell's centre is the mean energy of the middle 80% of its filled states, over all its element's atoms, and its marks are the means around their 10% and 90% points. Its count includes its share of the bonds, so a formally empty shell has one too.", "What a shell has below the lowest energy that is counted, as in the 2s bands of N, O and F, is left out, so its count can be short.", "Energies are from the valence-band top, and states are counted down to −12 eV, or −17 for K 3p, Bi 6s and Te 5s. A shell may have gaps between its marks, so its centre is a mean and needn't be a level. Weight in a distant band can pull a mark far out, and the centre too.", "The shares of the highest filled and the lowest empty state are means over any states that are degenerate with them. Those within 0.3 eV can differ, since a flatter band nearby can outweigh that state.", "The rest of the states lies in shells that aren't named, such as most elements' outer s, or in no orbital, as between the atoms. Most metals' empty p shells aren't projected on, so their neighbours' counts and shares take in part of that weight.", "The empty d shell of Ra is projected on for the shares, and not for the counts.", "The d shell of Ra is wide enough to take in part of the neighbours' states, so its weight in the filled states can be too high.", "These states are calculated without spin–orbit coupling, which would split Bi 6p and Te 5p.", "The remaining notes are on the crystal's structure and ground state.", "Nearly all the compounds of Ra from which the hull is built are copies of like elements' compounds, so a missing competing phase is likelier than usual.", "With spin–orbit coupling a gap in r²SCAN is usually too narrow, so it needn't be nearer the real one than the gap without."], "values": {"filled_shells": {"K 3p": {"electrons_per_atom": 6.0, "centre_eV": -12.29, "lower_mark_eV": -12.3, "upper_mark_eV": -12.3}, "Bi 6s": {"electrons_per_atom": 1.7, "centre_eV": -7.92, "lower_mark_eV": -11.2, "upper_mark_eV": -0.7}, "Bi 6p": {"electrons_per_atom": 1.2, "centre_eV": -4.56, "lower_mark_eV": -8.0, "upper_mark_eV": -2.1}, "Te 5s": {"electrons_per_atom": 0.7, "centre_eV": -9.61, "lower_mark_eV": -11.3, "upper_mark_eV": -6.3}, "Te 5p": {"electrons_per_atom": 1.3, "centre_eV": -5.41, "lower_mark_eV": -7.4, "upper_mark_eV": -3.0}, "O 2p": {"electrons_per_atom": 5.1, "centre_eV": -2.36, "lower_mark_eV": -6.2, "upper_mark_eV": -0.9}}, "shares_within_0.3_eV_of_the_valence_band_top_percent": {"O 2p": 73, "Bi 6s": 20, "Te 5p": 1, "the rest": 4}, "shares_within_0.3_eV_of_the_conduction_band_bottom_percent": {"Bi 6p": 37, "O 2p": 25, "Te 5s": 22, "Te 5p": 1, "the rest": 15}, "shares_of_the_highest_filled_state_percent": {"O 2p": 73, "Bi 6s": 22, "Te 5s": 1, "the rest": 4}, "shares_of_the_lowest_empty_state_percent": {"Bi 6p": 39, "O 2p": 23, "Te 5s": 23, "the rest": 15}}, "structure": {"origin_choice": 2, "cell": {"a": 6.015, "c": 8.588}, "sites": [["K", "2a", 0.75, 0.25, 0], ["Ra", "2b", 0.75, 0.25, 0.5], ["Bi", "2c", 0.25, 0.25, 0.2295], ["Te", "2c", 0.25, 0.25, 0.7509], ["O", "2c", 0.25, 0.25, 0.5234], ["O", "2c", 0.25, 0.25, 0.9756], ["O", "8j", 0.0216, 0.0216, 0.7462]], "relaxed_in": "r²SCAN", "starting_structure": "a guess, made by putting other elements into another crystal's structure, with its cell estimated from like compounds, by learned potentials and a fit to DFT's volumes"}, "ground_state": {"method": "r²SCAN", "program": "our DFT code", "energy_above_hull_meV_per_atom": 0, "magnetic_order": "none"}, "notes_on_the_results": {"notes": ["The highest energy at which K 3p holds most of the states is −12.24 eV, and the next band begins 0.05 eV above that.", "The remaining notes are on the crystal's structure and ground state.", "The crystal's relaxation began in space group P2_1/m with 20 atoms in the primitive cell, and ended within 0.03 Å of the higher symmetry of space group P4/nmm.", "Without spin–orbit coupling, a wide gap in r²SCAN of an oxide of Bi is typically within about 10% of the measured edge of absorption."]}, "run_times": {"this_property": ["Our DFT code, r²SCAN single point with density of states, 2 runs (20 atoms, 48 k-points, 567-point k-mesh for the density of states): 25 to 27 s each on 16 vCPUs (AMD EPYC).", "Of these, the runs added for the analysis of the shells (methods run: r²SCAN) used 7.2 vCPU-minutes.", "Of these, the runs added for the analysis of the band edges (methods run: r²SCAN) used 6.7 vCPU-minutes.", "A calculation may also rest on runs that weren't added for it."]}}